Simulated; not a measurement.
{"material": "P6/mmm Li₃N(10-10) on F-43m AlSb(110)", "family": "junctions of semiconductors and insulators", "design": {"substrate": "AlSb", "film": "Li3N", "fit": 1}, "method": "One abrupt interface between two stoichiometric slabs in vacuum, at 0 K, with the film strained to the substrate. Indices are on the axes of each space group's standard setting. Each crystal was relaxed beforehand in r²SCAN+rVV10 in VASP. The learned potential PET-MAD ranked its faces and endings, and with D3 chose the arrangement, and but for magnetic metals and some other magnets set the film's thinning and inner displacements and each slab's far face, which DFT holds as they are. r²SCAN+rVV10 in our DFT code (PAW, 480 eV, dipole correction) relaxed up to 6 Å on each side of the interface, and the same atoms of each slab alone, for up to three pairs of endings. The values are those of the pair with the highest work of separation less the cost of its two cuts, which is the potential's less what the bare slabs gain in DFT. Band edges are those of the unstrained bulk crystals in HSE06, plus any spin–orbit shift from r²SCAN in VASP, lined up by the atoms' potentials in each slab's middle, and followed to the interface along any field there.", "check_against_measurements": {"summary": "The valence offsets were compared with published measurements on 103 pairs, whatever face was measured, and the conduction offsets on 40, many of them derived from measured gaps. They were 0.91 and 0.93 eV off (root mean square). Half of the valence offsets were within 0.38 eV, but 19 missed by over 1 eV, and the worst by 3.9 eV. Sorted afterwards, those with a face that is said to be made neutral by a partly filled plane, or with a warning of a field, did no better than predicting no change, and those with a gap of over 6 eV were about 1.2 eV off. The work and the dipole are unchecked. About a fifth of the library was added after this comparison: most of its magnets, ordered alloys and semimetals, every crystal of over 24 atoms, and those with Pr, Nd or a noble gas.", "properties": {"valence offset": {"bar": "missed, with a mean error in a change of 0.92 eV, against a bar of 0.35 and 1.76 for predicting no change", "least_change_taken_as_resolved": "0.95 eV"}, "conduction offset": {"bar": "missed, with a mean error in a change of 0.70 eV, against a bar of 0.35 and 1.42 for predicting no change", "least_change_taken_as_resolved": "0.95 eV"}}}, "known_limit": "Our DFT code often warns that a k-mesh, which is shifted off Γ, lacks the crystal's symmetry. For 107 bulk crystals with that warning, the HSE06 gaps were within 0.1 eV of VASP's. Its effect on the slabs is untested.", "warnings": ["Nothing tests how far the two crystals would react in time, or whether this interface could be grown. Other faces, endings or oxygen contents can give very different values."], "caution": "Some of these results are doubtful; see the notes after them.", "substrate": {"formula": "AlSb", "space_group": "F-43m", "lattice_lengths_A": [6.165, 6.165, 6.165], "face": "(110)", "cells_in_the_ending": 1, "outer_planes_before_relaxing": "AlSb, AlSb at 2.2 Å", "on_the_relaxed_bare_face": "each element's outermost atom lies at a depth of 0.0 Å for Sb and 0.8 Å for Al", "hse06_gap_eV": 1.55, "r2scan_rvv10_gap_without_spin_orbit_coupling_eV": 1.45, "spin_orbit_coupling_included": true, "bare_ionisation_energy_eV": 5.07, "bare_electron_affinity_eV": 3.51}, "film": {"formula": "Li3N", "space_group": "P6/mmm", "lattice_lengths_A": [3.611, 3.611, 3.853], "face": "(10-10)", "cells_in_the_ending": 1, "outer_planes_before_relaxing": "Li, LiN at 1.0 Å, Li at 2.1 Å", "on_the_relaxed_bare_face": "each element's outermost atom lies at a depth of 0.0 Å for Li and 1.1 Å for N", "note": "The lattice lengths are the unstrained crystal's, and the bare levels the strained film's.", "hse06_gap_eV": 2.01, "r2scan_rvv10_gap_without_spin_orbit_coupling_eV": 1.44, "spin_orbit_coupling_included": false, "bare_ionisation_energy_eV": 3.15, "bare_electron_affinity_eV": 1.15}, "fit": "6 cells of Li₃N(10-10) on 3 of AlSb(110), with [0001] along [1-1-2], in 80.6 Å² and 258 atoms; the film is strained by −1.4% and −2.0% in the plane and +1.0% along its normal", "values": {"valence_offset_eV": 0.46, "conduction_offset_eV": 0.92, "work_of_separation_J_per_m2": 0.71, "shortest_distance_across_A": 1.81, "interface_dipole_eV": -1.45, "alignment": "staggered (type II), with the lower conduction edge in AlSb and the higher valence edge in Li₃N"}, "standard_errors": {}, "definitions": {"valence_offset_eV": "The film's valence edge less the substrate's.", "conduction_offset_eV": "The film's conduction edge less the substrate's.", "work_of_separation_J_per_m2": "The energy to part the interface into two relaxed slabs, with the film still strained.", "shortest_distance_across_A": "The shortest distance between an atom of the substrate and one of the film.", "interface_dipole_eV": "How far joining raises the film's levels against the substrate's, from where a common vacuum level puts them."}, "search": ["the learned potential PET-MAD, with D3's dispersion, relaxed 32 placings, and has a work of separation of 0.88 J/m² for this one", "AlSb ends, before relaxing and in one cell of its face, in AlSb, AlSb at 2.2 Å", "Li₃N ends, before relaxing and in one cell of its face, in Li, LiN at 1.0 Å, Li at 2.1 Å"], "other_endings": [], "bonding": "shortest distance across 1.81 Å (N–Al, the film's atom first); contacts within 1.17 times their covalent radii and 0.7 Å of both atoms' shortest: N–Al 1.2 per nm² at 1.81 Å, Li–Sb 8.7 per nm² at 2.62–3.07 Å", "structure": {"cell_A": [[4.359, 6.165, 0.0], [-8.719, 6.165, 0.0], [0.0, 0.0, 61.44]], "symbols": "Al Sb Al Sb Al Sb Al Sb Al Sb Al Sb Al Sb Al Sb Al Sb Al Sb Al Sb Al Sb Al Sb Al Sb Al Sb Al Sb Al Sb Al Sb Al Sb Al Sb Al Sb Al Sb Al Sb Al Sb Al Sb Al Sb Al Sb Al Sb Al Sb Al Sb Al Sb Al Sb Al Sb Li Li N Li Li Li N Li Li Li N Li Li Li N Li Li Li N Li Li Li N Li Li Li N Li Li Li N Li Li Li N Li Li Li N Li Li Li N Li Li Li N Li Li Li N Li Li Li N Li Li Li N Li Li Li N Li Li Li N Li Li Li N Li Li Li N Li Li Li N Li Li Li N Li Li Li N Li Li Li N Li Li Li N Li Li Li N Li Li Li N Li Li Li N Li Li Li N Li Li Li N Li Li Li N Li Li Li N Li Li Li N Li Li Li N Li Li Li N Li Li Li N Li Li Li N Li Li Li N Li Li Li N Li Li Li N Li Li Li N Li Li Li N Li Li Li N Li Li Li N Li Li Li N Li Li Li N Li Li Li N Li Li Li N Li Li Li N Li", "substrate_atoms": 66, "positions_from_the_learned_potential_A": [[-4.37, 6.65, 7.38], [-2.18, 7.9, 6.57], [-2.18, 9.22, 8.9], [-4.36, 10.77, 9.04], [-4.36, 6.19, 11.2], [-2.18, 7.74, 11.16], [-2.18, 9.25, 13.36], [-4.36, 10.79, 13.36], [-4.36, 6.17, 15.54], [-2.18, 7.71, 15.54], [-2.18, 9.25, 17.72], [-4.36, 10.79, 17.72], [-4.36, 6.17, 19.9], [-2.18, 7.71, 19.9], [-2.18, 9.25, 22.08], [-4.36, 10.79, 22.08], [-4.35, 6.11, 24.34], [-2.19, 7.7, 24.24], [-2.09, 9.19, 26.42], [-4.28, 10.74, 26.38], [-4.4, 6.09, 29.08], [-2.25, 7.85, 28.71], [-0.01, 0.49, 7.38], [-6.54, 7.9, 6.57], [-6.54, 9.22, 8.9], [0.0, 4.61, 9.04], [-0.0, 0.02, 11.2], [-6.54, 7.74, 11.16], [-6.54, 9.25, 13.36], [0.0, 4.62, 13.36], [0.0, 0.0, 15.54], [-6.54, 7.71, 15.54], [-6.54, 9.25, 17.72], [0.0, 4.62, 17.72], [-8.72, 6.17, 19.9], [-6.54, 7.71, 19.9], [2.18, 3.08, 22.08], [0.0, 4.62, 22.08], [0.0, 0.02, 24.22], [-6.51, 7.68, 24.22], [-6.5, 9.27, 26.32], [-0.04, 4.52, 26.34], [0.07, 0.46, 27.99], [-6.51, 8.0, 28.61], [-0.01, 6.65, 7.38], [-2.18, 1.73, 6.57], [-2.18, 3.06, 8.9], [-4.36, 4.61, 9.04], [-0.0, 6.19, 11.2], [-2.18, 1.57, 11.16], [-2.18, 3.08, 13.36], [-4.36, 4.62, 13.36], [0.0, 6.17, 15.54], [-2.18, 1.54, 15.54], [-2.18, 3.08, 17.72], [-4.36, 4.62, 17.72], [0.0, 6.17, 19.9], [-2.18, 1.54, 19.9], [-2.18, 3.08, 22.08], [-4.36, 4.62, 22.08], [-0.03, 6.17, 24.21], [2.16, 7.7, 24.26], [-2.29, 3.06, 26.43], [-4.38, 4.68, 26.66], [-0.12, 6.59, 27.89], [2.13, 7.7, 28.65], [-7.23, 7.34, 54.87], [3.31, 6.82, 53.86], [0.03, 2.2, 53.8], [-1.42, 3.23, 52.78], [0.03, 2.2, 51.73], [-3.96, 11.96, 50.69], [-7.23, 7.34, 50.68], [0.03, 2.2, 49.67], [-7.23, 7.34, 48.59], [3.31, 6.82, 47.55], [0.03, 2.2, 47.55], [-1.42, 3.23, 46.51], [0.03, 2.2, 45.44], [-3.96, 11.96, 44.39], [-7.23, 7.33, 44.39], [0.03, 2.2, 43.35], [-7.23, 7.34, 42.28], [3.31, 6.82, 41.24], [0.03, 2.2, 41.24], [-1.42, 3.23, 40.2], [0.03, 2.2, 39.12], [-3.96, 11.96, 38.08], [-7.23, 7.33, 38.08], [0.03, 2.2, 37.04], [-7.23, 7.34, 35.97], [3.3, 6.83, 34.94], [0.05, 2.19, 35.02], [-1.84, 3.53, 33.65], [-0.05, 2.34, 32.97], [-4.18, 12.06, 31.89], [-7.38, 7.36, 32.04], [0.19, 2.16, 30.78], [-5.05, 10.42, 54.87], [1.13, 3.74, 53.86], [2.21, 5.28, 53.8], [0.76, 6.31, 52.78], [2.21, 5.28, 51.73], [-6.14, 8.88, 50.69], [-5.05, 10.42, 50.68], [2.21, 5.28, 49.67], [-5.05, 10.42, 48.59], [1.13, 3.74, 47.55], [2.21, 5.28, 47.55], [0.76, 6.31, 46.51], [2.21, 5.28, 45.44], [-6.14, 8.88, 44.39], [-5.05, 10.42, 44.39], [2.21, 5.28, 43.35], [-5.05, 10.42, 42.28], [1.13, 3.74, 41.24], [2.21, 5.28, 41.24], [0.76, 6.31, 40.2], [2.21, 5.28, 39.12], [-6.14, 8.88, 38.08], [-5.05, 10.42, 38.08], [2.21, 5.28, 37.04], [-5.05, 10.42, 35.97], [1.1, 3.75, 34.96], [2.22, 5.27, 34.96], [0.81, 6.36, 33.94], [2.23, 5.31, 32.87], [-6.25, 8.9, 31.75], [-5.16, 10.47, 31.73], [2.06, 5.43, 30.7], [-1.42, 3.23, 54.87], [0.4, 8.88, 53.86], [-2.87, 4.26, 53.8], [-4.33, 5.29, 52.78], [-2.88, 4.26, 51.73], [1.85, 7.85, 50.69], [-1.42, 3.23, 50.68], [-2.87, 4.26, 49.67], [-1.42, 3.23, 48.59], [0.4, 8.88, 47.55], [-2.87, 4.25, 47.55], [-4.33, 5.28, 46.51], [-2.87, 4.26, 45.44], [1.85, 7.85, 44.39], [-1.42, 3.22, 44.39], [-2.87, 4.26, 43.35], [-1.42, 3.23, 42.28], [0.4, 8.88, 41.24], [-2.87, 4.25, 41.24], [-4.33, 5.28, 40.2], [-2.87, 4.26, 39.12], [1.85, 7.85, 38.08], [-1.42, 3.22, 38.08], [-2.87, 4.26, 37.04], [-1.42, 3.23, 35.97], [0.41, 8.88, 35.08], [-2.91, 4.28, 35.06], [-4.29, 5.02, 33.92], [-3.07, 4.45, 31.51], [-2.4, 1.79, 31.6], [-1.35, 3.42, 31.68], [-1.45, 3.85, 29.8], [0.76, 6.31, 54.87], [-1.78, 5.8, 53.86], [-0.69, 7.34, 53.8], [-2.15, 8.37, 52.78], [-0.7, 7.34, 51.73], [-0.33, 4.77, 50.69], [0.76, 6.31, 50.68], [-0.69, 7.34, 49.67], [0.76, 6.31, 48.59], [-1.78, 5.79, 47.55], [-0.69, 7.33, 47.55], [-2.15, 8.37, 46.51], [-0.69, 7.34, 45.44], [-0.33, 4.77, 44.39], [0.76, 6.31, 44.39], [-0.69, 7.34, 43.35], [0.76, 6.31, 42.28], [-1.78, 5.79, 41.24], [-0.69, 7.33, 41.24], [-2.15, 8.37, 40.2], [-0.69, 7.34, 39.12], [-0.33, 4.77, 38.08], [0.76, 6.31, 38.08], [-0.69, 7.34, 37.04], [0.76, 6.31, 35.97], [-1.81, 5.83, 34.92], [-0.67, 7.35, 35.01], [-2.25, 8.41, 33.87], [-0.53, 7.58, 32.95], [-0.29, 4.95, 31.94], [0.86, 6.43, 31.97], [-0.52, 7.36, 30.85], [-4.33, 5.28, 54.87], [-2.5, 10.93, 53.86], [-5.78, 6.31, 53.8], [-7.23, 7.34, 52.78], [-5.78, 6.31, 51.73], [-1.05, 9.91, 50.69], [-4.33, 5.28, 50.68], [-5.78, 6.31, 49.67], [-4.33, 5.28, 48.59], [-2.51, 10.93, 47.55], [-5.78, 6.31, 47.55], [-7.23, 7.34, 46.51], [-5.78, 6.31, 45.44], [-1.05, 9.9, 44.39], [-4.33, 5.28, 44.39], [-5.78, 6.31, 43.35], [-4.33, 5.28, 42.28], [-2.51, 10.93, 41.24], [-5.78, 6.31, 41.24], [-7.23, 7.34, 40.2], [-5.78, 6.31, 39.12], [-1.05, 9.9, 38.08], [-4.33, 5.28, 38.08], [-5.78, 6.31, 37.04], [-4.33, 5.28, 35.97], [-2.53, 10.9, 34.89], [-5.73, 6.23, 34.85], [-7.29, 7.3, 33.94], [-5.79, 6.35, 32.75], [-1.26, 9.92, 30.93], [-4.57, 5.59, 30.83], [-6.41, 6.46, 30.68], [-2.15, 8.37, 54.87], [-4.68, 7.85, 53.86], [-3.6, 9.39, 53.8], [-5.05, 10.42, 52.78], [-3.6, 9.39, 51.73], [-3.23, 6.82, 50.69], [-2.15, 8.36, 50.68], [-3.6, 9.39, 49.67], [-2.15, 8.37, 48.59], [-4.69, 7.85, 47.55], [-3.6, 9.39, 47.55], [-5.05, 10.42, 46.51], [-3.6, 9.39, 45.44], [-3.23, 6.82, 44.39], [-2.15, 8.36, 44.39], [-3.6, 9.39, 43.35], [-2.15, 8.37, 42.28], [-4.69, 7.85, 41.24], [-3.6, 9.39, 41.24], [-5.05, 10.42, 40.2], [-3.6, 9.39, 39.12], [-3.23, 6.82, 38.08], [-2.15, 8.36, 38.08], [-3.6, 9.39, 37.04], [-2.15, 8.37, 35.97], [-4.67, 7.8, 34.89], [-3.63, 9.37, 35.01], [-5.03, 10.28, 33.86], [-3.49, 9.54, 32.36], [-3.21, 7.14, 31.36], [-1.92, 8.45, 31.95], [-4.57, 9.86, 30.01]], "relaxed_positions_A": [[-4.37, 6.65, 7.38], [-2.18, 7.9, 6.57], [-2.18, 9.22, 8.9], [-4.36, 10.77, 9.04], [-4.36, 6.19, 11.2], [-2.18, 7.74, 11.16], [-2.18, 9.25, 13.36], [-4.36, 10.79, 13.36], [-4.36, 6.17, 15.54], [-2.18, 7.71, 15.54], [-2.18, 9.25, 17.72], [-4.36, 10.79, 17.72], [-4.36, 6.17, 19.9], [-2.18, 7.71, 19.9], [-2.18, 9.25, 22.08], [-4.36, 10.79, 22.08], [-4.34, 6.11, 24.33], [-2.19, 7.7, 24.22], [-2.02, 9.16, 26.44], [-4.24, 10.72, 26.37], [-4.35, 6.1, 29.08], [-2.25, 7.91, 28.79], [-0.01, 0.49, 7.38], [-6.54, 7.9, 6.57], [-6.54, 9.22, 8.9], [0.0, 4.61, 9.04], [-0.0, 0.02, 11.2], [-6.54, 7.74, 11.16], [-6.54, 9.25, 13.36], [0.0, 4.62, 13.36], [0.0, 0.0, 15.54], [-6.54, 7.71, 15.54], [-6.54, 9.25, 17.72], [0.0, 4.62, 17.72], [-8.72, 6.17, 19.9], [-6.54, 7.71, 19.9], [2.18, 3.08, 22.08], [0.0, 4.62, 22.08], [0.02, 0.02, 24.23], [-6.5, 7.69, 24.21], [-6.48, 9.26, 26.33], [-0.01, 4.55, 26.36], [0.09, 0.42, 28.02], [-6.49, 7.99, 28.61], [-0.01, 6.65, 7.38], [-2.18, 1.73, 6.57], [-2.18, 3.06, 8.9], [-4.36, 4.61, 9.04], [-0.0, 6.19, 11.2], [-2.18, 1.57, 11.16], [-2.18, 3.08, 13.36], [-4.36, 4.62, 13.36], [0.0, 6.17, 15.54], [-2.18, 1.54, 15.54], [-2.18, 3.08, 17.72], [-4.36, 4.62, 17.72], [0.0, 6.17, 19.9], [-2.18, 1.54, 19.9], [-2.18, 3.08, 22.08], [-4.36, 4.62, 22.08], [-0.02, 6.17, 24.22], [2.17, 7.7, 24.23], [-2.23, 3.07, 26.4], [-4.33, 4.7, 26.64], [-0.15, 6.65, 27.93], [2.16, 7.71, 28.6], [-7.24, 7.36, 54.94], [3.3, 6.85, 53.93], [0.03, 2.23, 53.88], [-1.43, 3.26, 52.85], [0.02, 2.23, 51.8], [-3.97, 11.99, 50.76], [-7.24, 7.36, 50.76], [0.03, 2.23, 49.74], [-7.24, 7.36, 48.67], [3.3, 6.85, 47.63], [0.03, 2.22, 47.63], [-1.43, 3.25, 46.58], [0.03, 2.23, 45.51], [-3.97, 11.98, 44.47], [-7.24, 7.36, 44.47], [0.03, 2.23, 43.43], [-7.24, 7.36, 42.36], [3.3, 6.85, 41.31], [0.03, 2.22, 41.31], [-1.43, 3.25, 40.27], [0.03, 2.23, 39.2], [-3.97, 11.98, 38.15], [-7.24, 7.36, 38.15], [0.03, 2.23, 37.11], [-7.24, 7.36, 36.04], [3.28, 6.86, 35.01], [0.03, 2.22, 35.05], [-1.8, 3.5, 33.75], [-0.06, 2.34, 33.02], [-4.18, 12.06, 31.93], [-7.37, 7.34, 32.05], [0.18, 2.18, 30.83], [-5.06, 10.45, 54.94], [1.12, 3.77, 53.93], [2.21, 5.31, 53.88], [0.75, 6.34, 52.85], [2.2, 5.31, 51.8], [-6.15, 8.9, 50.76], [-5.06, 10.44, 50.76], [2.21, 5.31, 49.74], [-5.06, 10.45, 48.67], [1.12, 3.76, 47.63], [2.21, 5.3, 47.63], [0.75, 6.34, 46.58], [2.21, 5.31, 45.51], [-6.15, 8.9, 44.47], [-5.06, 10.44, 44.47], [2.21, 5.31, 43.43], [-5.06, 10.45, 42.36], [1.12, 3.76, 41.31], [2.21, 5.3, 41.31], [0.75, 6.34, 40.27], [2.21, 5.31, 39.2], [-6.15, 8.9, 38.15], [-5.06, 10.44, 38.15], [2.21, 5.31, 37.11], [-5.06, 10.45, 36.04], [1.09, 3.78, 35.02], [2.21, 5.3, 35.0], [0.78, 6.37, 33.99], [2.22, 5.33, 32.93], [-6.27, 8.9, 31.85], [-5.18, 10.47, 31.78], [2.05, 5.38, 30.77], [-1.42, 3.25, 54.94], [0.4, 8.9, 53.93], [-2.88, 4.28, 53.88], [-4.33, 5.31, 52.85], [-2.88, 4.28, 51.8], [1.85, 7.88, 50.76], [-1.43, 3.25, 50.76], [-2.88, 4.28, 49.74], [-1.42, 3.25, 48.67], [0.39, 8.9, 47.63], [-2.88, 4.28, 47.63], [-4.33, 5.31, 46.58], [-2.88, 4.28, 45.51], [1.85, 7.87, 44.47], [-1.43, 3.25, 44.47], [-2.88, 4.28, 43.43], [-1.42, 3.25, 42.36], [0.39, 8.9, 41.31], [-2.88, 4.28, 41.31], [-4.33, 5.31, 40.27], [-2.88, 4.28, 39.2], [1.85, 7.87, 38.15], [-1.43, 3.25, 38.15], [-2.88, 4.28, 37.11], [-1.42, 3.25, 36.04], [0.39, 8.9, 35.1], [-2.92, 4.3, 35.1], [-4.29, 5.1, 34.03], [-3.08, 4.4, 31.65], [-2.42, 1.77, 31.65], [-1.36, 3.39, 31.73], [-1.52, 3.84, 29.89], [0.76, 6.34, 54.94], [-1.78, 5.82, 53.93], [-0.7, 7.36, 53.88], [-2.15, 8.39, 52.85], [-0.7, 7.36, 51.8], [-0.33, 4.79, 50.76], [0.75, 6.33, 50.76], [-0.7, 7.36, 49.74], [0.75, 6.34, 48.67], [-1.79, 5.82, 47.63], [-0.7, 7.36, 47.63], [-2.15, 8.39, 46.58], [-0.7, 7.36, 45.51], [-0.33, 4.79, 44.47], [0.75, 6.33, 44.47], [-0.7, 7.36, 43.43], [0.75, 6.34, 42.36], [-1.79, 5.82, 41.31], [-0.7, 7.36, 41.31], [-2.15, 8.39, 40.27], [-0.7, 7.36, 39.2], [-0.33, 4.79, 38.15], [0.75, 6.33, 38.15], [-0.7, 7.36, 37.11], [0.75, 6.34, 36.04], [-1.81, 5.85, 34.98], [-0.69, 7.37, 35.04], [-2.26, 8.43, 33.93], [-0.59, 7.56, 32.99], [-0.31, 4.93, 31.98], [0.83, 6.42, 31.97], [-0.55, 7.34, 30.89], [-4.33, 5.31, 54.94], [-2.51, 10.96, 53.93], [-5.78, 6.34, 53.88], [-7.24, 7.37, 52.85], [-5.79, 6.34, 51.8], [-1.06, 9.93, 50.76], [-4.33, 5.31, 50.76], [-5.78, 6.34, 49.74], [-4.33, 5.31, 48.67], [-2.51, 10.96, 47.63], [-5.79, 6.33, 47.63], [-7.24, 7.36, 46.58], [-5.78, 6.34, 45.51], [-1.06, 9.93, 44.47], [-4.33, 5.3, 44.47], [-5.78, 6.34, 43.43], [-4.33, 5.31, 42.36], [-2.51, 10.96, 41.31], [-5.79, 6.33, 41.31], [-7.24, 7.36, 40.27], [-5.78, 6.34, 39.2], [-1.06, 9.93, 38.15], [-4.33, 5.3, 38.15], [-5.78, 6.34, 37.11], [-4.33, 5.31, 36.04], [-2.53, 10.93, 34.96], [-5.74, 6.27, 34.9], [-7.32, 7.32, 34.0], [-5.85, 6.36, 32.87], [-1.25, 9.93, 30.96], [-4.52, 5.53, 30.79], [-6.34, 6.45, 30.72], [-2.15, 8.39, 54.94], [-4.69, 7.88, 53.93], [-3.6, 9.42, 53.88], [-5.06, 10.45, 52.85], [-3.61, 9.42, 51.8], [-3.24, 6.85, 50.76], [-2.15, 8.39, 50.76], [-3.6, 9.42, 49.74], [-2.15, 8.39, 48.67], [-4.69, 7.87, 47.63], [-3.61, 9.41, 47.63], [-5.06, 10.45, 46.58], [-3.6, 9.42, 45.51], [-3.24, 6.85, 44.47], [-2.15, 8.39, 44.47], [-3.6, 9.42, 43.43], [-2.15, 8.39, 42.36], [-4.69, 7.87, 41.31], [-3.61, 9.41, 41.31], [-5.06, 10.45, 40.27], [-3.6, 9.42, 39.2], [-3.24, 6.85, 38.15], [-2.15, 8.39, 38.15], [-3.6, 9.42, 37.11], [-2.15, 8.39, 36.04], [-4.68, 7.84, 34.95], [-3.63, 9.4, 35.03], [-5.04, 10.32, 33.94], [-3.52, 9.53, 32.44], [-3.27, 7.07, 31.46], [-2.0, 8.42, 31.92], [-4.53, 9.79, 30.13]], "largest_force_eV_per_A": 0.055}, "notes_on_the_results": {"warnings": ["The joined cell has rearranged, moving an atom of Li in Li₃N by 1.7 Å, and another search could end elsewhere."]}, "run_times": ["structure search with the learned potential PET-MAD and D3 (258 atoms): 448 s on 16 vCPUs (AMD EPYC).", "r²SCAN+rVV10 potentials and edges of a bulk crystal in our DFT code, 2 runs (2 to 4 atoms): 4 to 8 s each on 16 vCPUs (AMD EPYC).", "HSE06 band edges of a bulk crystal in our DFT code, 2 runs (2 to 4 atoms): 6 to 15 s each on 16 vCPUs (AMD EPYC).", "r²SCAN+rVV10 relaxation of a slab in our DFT code, 3 runs (66 to 258 atoms): 21 to 480 s each on 16 vCPUs (AMD EPYC).", "r²SCAN+rVV10 single point of a slab in our DFT code, 3 runs (66 to 258 atoms): 25 to 182 s each on 16 vCPUs (AMD EPYC, Intel Xeon)."]}